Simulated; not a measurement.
{"formula": "FrK2Ga9", "space_group": "I-4m2", "property": "effective masses", "method": {"name": "r²SCAN without spin–orbit coupling or phonons, as the bare bands' conductivity masses, averaged over each edge's carriers at 300 K", "program": "The DFT code and BoltzTraP2 26.3.1", "known_error": "In our tests against HSE06 with spin–orbit coupling, r²SCAN's mean masses were 8% off for the electrons of 12 semiconductors and 13% off for the holes of nine, which were mostly too light."}, "notes": ["A carrier's mass is the harmonic mean over directions.", "The distance to the next band is the least at one k-point, among the states within 0.1 eV of the edge.", "Coordinates of k are in the reciprocal axes of the conventional cell.", "The remaining notes are on the crystal's structure and ground state.", "Nearly all the compounds of Fr from which the hull is built are copies of like elements' compounds, so a missing competing phase is likelier than usual."], "caution": "The crystal's structure or ground state is in some doubt; see the notes after the results.", "structure": {"cell": {"a": 6.253, "c": 15.25}, "sites": [["Fr", "2a", 0, 0, 0], ["K", "4f", 0, 0.5, 0.1284], ["Ga", "2b", 0, 0, 0.5], ["Ga", "8i", 0.2064, 0, 0.2248], ["Ga", "8i", 0.3046, 0, 0.3897]], "relaxed_in": "r²SCAN", "starting_structure": "a guess, made by putting other elements into another crystal's structure, with its cell estimated from like compounds, by learned potentials and a fit to DFT's volumes"}, "values": {"electron_mass_mₑ": 0.44, "electron_masses_by_direction_mₑ": {"in the ab plane": 0.5, "along c": 0.35}, "electron_density_of_states_mass_mₑ": 0.76, "effective_density_of_conduction_states_at_300_K_per_cm3": 1.7e+19, "conduction_bottom_at": "zone-boundary point k = (0.5, 0.5, 0)", "distance_to_the_next_conduction_band_eV": 0.61, "hole_mass_mₑ": 0.26, "hole_masses_by_direction_mₑ": {"in the ab plane": 0.19, "along c": 1.1}, "hole_density_of_states_mass_mₑ": 2.5, "effective_density_of_valence_states_at_300_K_per_cm3": 1e+20, "valence_top_at": "near k = (0.39, 0.11, 1)", "distance_to_the_next_valence_band_eV": 0.32}, "ground_state": {"method": "r²SCAN", "program": "dft", "energy_above_hull_meV_per_atom": 13, "magnetic_order": "none"}, "notes_on_the_results": {"notes": ["The remaining notes are on the crystal's structure and ground state.", "In r²SCAN, a gap as narrow as this crystal's is often half the real one, or less."]}, "run_times": {"this_property": ["r²SCAN single point with band energies, 2 runs (12 atoms, 75 k-points): 11 s (bands at 1 k-point) and 23 s (bands at 27 k-points) on 4 vCPUs (AMD EPYC).", "r²SCAN single point with band energies, 5 runs (12 atoms, 75 k-points): from 38 s (bands at 156 k-points) to 82 s (bands at 320 k-points) on 16 vCPUs, summing to 4.6 min.", "BoltzTraP2, band interpolation and Boltzmann transport (12 atoms, 3 bands, 680 irreducible k-points): 11 s on 4 vCPUs (Intel Xeon).", "Together these used 77 vCPU-minutes."]}}